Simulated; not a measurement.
{"formula": "Sr2Ni7P4", "space_group": "Pmn2_1", "property": "Bader charges", "method": {"name": "r²SCAN, with Bader's analysis of the density", "program": "our DFT code", "known_error": "In our tests on over 100 crystals, our DFT code's and VASP's mean charges of an element differed by 0.01 e in the median, and by about 0.3 e at most, in perchlorates, where our DFT code's match a calculation with all the electrons."}, "notes": ["Sites are numbered by element in the order of the structure's list, and are given only where an element's atoms differ by 0.05 e or more.", "A Bader charge is not an oxidation state: in a salt it's usually smaller, and in an alloy it also counts how the atoms share the space.", "Our own script averages the atoms' charges, and gives any maximum of the density on a bond between two like atoms of a non-metal or metalloid to those atoms.", "Electrons between the atoms, as in an electride, count as an atom's unless the density has a maximum there."], "values": {"mean_charges_e": {"Sr": 1.37, "Ni": 0.02, "P": -0.72}, "charges_of_unlike_sites_e": {"Ni1": -0.05, "Ni2": -0.01, "Ni3": 0.09, "Ni4": 0.09, "Ni5": 0.02, "Ni6": 0.1, "Ni7": -0.11, "P1": -0.69, "P2": -0.59, "P3": -0.95, "P4": -0.64}, "mean_basin_volumes_Å3": {"Sr": 17.3, "Ni": 12.4, "P": 17.2}}, "structure": {"cell": {"a": 3.689, "b": 9.318, "c": 11.072}, "sites": [["Sr", "2a", 0, 0.0796, 0], ["Sr", "2a", 0, 0.4081, 0.1868], ["Ni", "2a", 0, 0.0981, 0.687], ["Ni", "2a", 0, 0.1814, 0.4181], ["Ni", "2a", 0, 0.4248, 0.4981], ["Ni", "2a", 0, 0.4257, 0.8776], ["Ni", "2a", 0, 0.7486, 0.0782], ["Ni", "2a", 0, 0.7574, 0.2956], ["Ni", "2a", 0, 0.8622, 0.7768], ["P", "2a", 0, 0.0052, 0.2767], ["P", "2a", 0, 0.3292, 0.6863], ["P", "2a", 0, 0.6584, 0.4737], ["P", "2a", 0, 0.6722, 0.8951]], "relaxed_in": "r²SCAN", "starting_structure": "a guess, made by putting other elements into another crystal's structure, and relaxing or resizing it with learned potentials"}, "ground_state": {"method": "r²SCAN", "program": "our DFT code", "energy_above_hull_meV_per_atom": 17, "magnetic_order": "none"}, "run_times": {"this_property": ["Our DFT code, r²SCAN single point with Bader charges (26 atoms, 240 k-points): 2.5 min on 16 vCPUs (Intel Xeon)."]}}